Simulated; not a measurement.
{"material": "R-3m CaCN₂(01-12) on Fdd2 Ag₂O₃(010)", "family": "junctions of semiconductors and insulators", "design": {"substrate": "Ag2O3", "film": "CaCN2", "fit": 1}, "method": "One abrupt interface between two stoichiometric slabs in vacuum, at 0 K, with the film strained to the substrate. Indices are on the axes of each space group's standard setting. Each crystal was relaxed beforehand in r²SCAN+rVV10 in VASP. The learned potential PET-MAD ranked its faces and endings, and with D3 chose the arrangement, and but for magnetic metals and some other magnets set the film's thinning and inner displacements and each slab's far face, which DFT holds as they are. r²SCAN+rVV10 in our DFT code (PAW, 480 eV, dipole correction) relaxed up to 6 Å on each side of the interface, and the same atoms of each slab alone, for up to three pairs of endings. The values are those of the pair with the highest work of separation less the cost of its two cuts, which is the potential's less what the bare slabs gain in DFT. Band edges are those of the unstrained bulk crystals in HSE06, plus any spin–orbit shift from r²SCAN in VASP, lined up by the atoms' potentials in each slab's middle, and followed to the interface along any field there.", "check_against_measurements": {"summary": "The valence offsets were compared with published measurements on 103 pairs, whatever face was measured, and the conduction offsets on 40, many of them derived from measured gaps. They were 0.91 and 0.93 eV off (root mean square). Half of the valence offsets were within 0.38 eV, but 19 missed by over 1 eV, and the worst by 3.9 eV. Sorted afterwards, those with a face that is said to be made neutral by a partly filled plane, or with a warning of a field, did no better than predicting no change, and those with a gap of over 6 eV were about 1.2 eV off. The work and the dipole are unchecked. About a fifth of the library was added after this comparison: most of its magnets, ordered alloys and semimetals, every crystal of over 24 atoms, and those with Pr, Nd or a noble gas.", "properties": {"valence offset": {"bar": "missed, with a mean error in a change of 0.92 eV, against a bar of 0.35 and 1.76 for predicting no change", "least_change_taken_as_resolved": "0.95 eV"}, "conduction offset": {"bar": "missed, with a mean error in a change of 0.70 eV, against a bar of 0.35 and 1.42 for predicting no change", "least_change_taken_as_resolved": "0.95 eV"}}}, "known_limit": "Our DFT code often warns that a k-mesh, which is shifted off Γ, lacks the crystal's symmetry. For 107 bulk crystals with that warning, the HSE06 gaps were within 0.1 eV of VASP's. Its effect on the slabs is untested.", "warnings": ["Nothing tests how far the two crystals would react in time, or whether this interface could be grown. Other faces, endings or oxygen contents can give very different values."], "substrate": {"formula": "Ag2O3", "space_group": "Fdd2", "lattice_lengths_A": [10.478, 12.9, 3.621], "face": "(010)", "cells_in_the_ending": 1, "outer_planes_before_relaxing": "O, Ag at 0.5 Å, O at 1.1 Å, Ag at 1.7 Å", "on_the_relaxed_bare_face": "each element's outermost atom lies at a depth of 0.0 Å for O and 0.5 Å for Ag", "hse06_gap_eV": 1.7, "r2scan_rvv10_gap_without_spin_orbit_coupling_eV": 0.71, "spin_orbit_coupling_included": true, "bare_ionisation_energy_eV": 7.63, "bare_electron_affinity_eV": 5.93}, "film": {"formula": "CaCN2", "space_group": "R-3m", "lattice_lengths_A": [3.667, 3.667, 14.834], "face": "(01-12)", "cells_in_the_ending": 1, "outer_planes_before_relaxing": "N, CaC at 0.5 Å, N at 1.0 Å, N at 2.9 Å", "on_the_relaxed_bare_face": "each element's outermost atom lies at a depth of 0.0 Å for N, 0.5 Å for C and 0.5 Å for Ca", "note": "The lattice lengths are the unstrained crystal's, and the bare levels the strained film's.", "hse06_gap_eV": 4.85, "r2scan_rvv10_gap_without_spin_orbit_coupling_eV": 3.92, "spin_orbit_coupling_included": false, "bare_ionisation_energy_eV": 5.6, "bare_electron_affinity_eV": 0.74}, "fit": "2 cells of CaCN₂(01-12) on 2 of Ag₂O₃(010), with [2-1-10] along [001], in 37.9 Å² and 126 atoms; the film is strained by −1.2% and −2.6% in the plane and +4.0% along its normal", "values": {"valence_offset_eV": 0.63, "conduction_offset_eV": 3.79, "work_of_separation_J_per_m2": 2.0, "shortest_distance_across_A": 2.11, "interface_dipole_eV": -1.4, "alignment": "staggered (type II), with the lower conduction edge in Ag₂O₃ and the higher valence edge in CaCN₂"}, "standard_errors": {}, "definitions": {"valence_offset_eV": "The film's valence edge less the substrate's.", "conduction_offset_eV": "The film's conduction edge less the substrate's.", "work_of_separation_J_per_m2": "The energy to part the interface into two relaxed slabs, with the film still strained.", "shortest_distance_across_A": "The shortest distance between an atom of the substrate and one of the film.", "interface_dipole_eV": "How far joining raises the film's levels against the substrate's, from where a common vacuum level puts them."}, "search": ["the learned potential PET-MAD, with D3's dispersion, relaxed 32 placings, and has a work of separation of 2.10 J/m² for this one", "Ag₂O₃ ends, before relaxing and in one cell of its face, in O, Ag at 0.5 Å, O at 1.1 Å, Ag at 1.7 Å", "CaCN₂ ends, before relaxing and in one cell of its face, in N, CaC at 0.5 Å, N at 1.0 Å, N at 2.9 Å"], "other_endings": [], "bonding": "shortest distance across 2.11 Å (N–Ag, the film's atom first); contacts within 1.17 times their covalent radii and 0.7 Å of both atoms' shortest: N–Ag 5.3 per nm² at 2.11–2.13 Å, Ca–O 13.2 per nm² at 2.29–2.76 Å, C–Ag 2.6 per nm² at 2.58 Å", "structure": {"cell_A": [[3.621, 0.0, 0.0], [0.0, 10.478, 0.0], [0.0, 0.0, 56.0]], "symbols": "O Ag O Ag O O Ag O Ag O O Ag O Ag O O Ag O Ag O O Ag O Ag O O Ag O Ag O O Ag O Ag O O Ag O Ag O O Ag O Ag O O Ag O Ag O O Ag O Ag O O Ag O Ag O O Ag O Ag O O Ag O Ag O N Ca C N N Ca C N N Ca C N N Ca C N N Ca C N N Ca C N N Ca C N N Ca C N N Ca C N N Ca C N N Ca C N N Ca C N N Ca C N N Ca C N", "substrate_atoms": 70, "positions_from_the_learned_potential_A": [[2.61, 2.63, 7.05], [1.23, 3.94, 7.52], [1.6, 0.02, 7.79], [2.8, 1.44, 8.61], [0.57, 2.78, 9.19], [3.2, 0.18, 10.2], [3.62, 3.99, 10.69], [2.36, 2.62, 11.31], [3.6, 1.22, 11.9], [3.21, 5.06, 12.36], [0.49, 2.44, 13.46], [2.72, 3.86, 13.92], [3.28, 0.0, 14.52], [0.91, 1.38, 15.12], [2.3, 2.8, 15.58], [1.4, 0.18, 16.68], [1.81, 4.0, 17.14], [0.56, 2.62, 17.74], [1.81, 1.24, 18.35], [1.4, 5.06, 18.81], [2.3, 2.44, 19.91], [0.91, 3.86, 20.37], [1.47, 0.0, 20.97], [2.72, 1.38, 21.57], [0.49, 2.8, 22.03], [3.21, 0.18, 23.13], [3.61, 4.01, 23.6], [2.34, 2.64, 24.19], [3.59, 1.24, 24.78], [3.24, 5.05, 25.33], [0.48, 2.41, 26.31], [2.72, 3.83, 26.89], [3.14, 10.44, 27.55], [0.79, 1.41, 28.04], [2.22, 2.74, 28.49], [0.8, 7.87, 7.05], [3.04, 9.18, 7.52], [3.41, 5.26, 7.79], [0.99, 6.67, 8.61], [2.38, 8.02, 9.19], [1.39, 5.41, 10.2], [1.81, 9.23, 10.69], [0.55, 7.86, 11.31], [1.79, 6.46, 11.9], [1.4, 10.3, 12.36], [2.3, 7.68, 13.46], [0.91, 9.09, 13.92], [1.47, 5.24, 14.52], [2.72, 6.62, 15.12], [0.49, 8.04, 15.58], [3.21, 5.42, 16.68], [0.0, 9.24, 17.14], [2.37, 7.86, 17.74], [0.0, 6.47, 18.35], [3.21, 10.3, 18.81], [0.49, 7.68, 19.91], [2.72, 9.09, 20.37], [3.28, 5.24, 20.97], [0.91, 6.62, 21.57], [2.3, 8.04, 22.03], [1.4, 5.42, 23.13], [1.79, 9.24, 23.58], [0.56, 7.84, 24.23], [1.83, 6.46, 24.84], [1.37, 10.3, 25.23], [2.32, 7.66, 26.42], [0.89, 9.13, 26.82], [1.72, 5.24, 27.84], [3.02, 6.71, 28.1], [0.6, 8.28, 28.55], [0.4, 6.55, 48.95], [2.21, 7.98, 48.4], [0.4, 5.44, 48.48], [0.4, 9.54, 47.98], [2.21, 7.66, 46.03], [0.4, 9.2, 45.51], [2.21, 6.58, 45.46], [2.2, 5.5, 44.89], [0.4, 8.7, 43.12], [2.21, 5.03, 42.48], [0.4, 7.65, 42.49], [0.4, 6.61, 41.85], [2.21, 4.68, 40.08], [0.4, 6.25, 39.45], [2.21, 8.87, 39.45], [2.21, 7.82, 38.82], [0.4, 5.89, 37.04], [2.21, 7.47, 36.41], [0.4, 4.85, 36.41], [0.4, 9.04, 35.78], [2.29, 7.01, 33.98], [0.5, 8.64, 33.41], [2.18, 5.96, 33.35], [2.07, 4.9, 32.72], [0.68, 7.97, 31.16], [1.89, 4.3, 30.15], [0.33, 6.95, 30.62], [3.58, 5.94, 29.99], [0.4, 1.31, 48.95], [2.21, 2.74, 48.4], [0.4, 0.2, 48.48], [0.4, 4.3, 47.98], [2.21, 2.42, 46.03], [0.4, 3.96, 45.51], [2.21, 1.34, 45.46], [2.2, 0.26, 44.89], [0.4, 3.46, 43.12], [2.21, 10.27, 42.48], [0.4, 2.41, 42.49], [0.4, 1.37, 41.85], [2.21, 9.92, 40.08], [0.4, 1.01, 39.45], [2.21, 3.63, 39.45], [2.21, 2.58, 38.82], [0.4, 0.66, 37.04], [2.21, 2.23, 36.41], [0.4, 10.09, 36.41], [0.4, 3.8, 35.78], [2.12, 1.79, 33.98], [0.29, 3.37, 33.41], [2.24, 0.73, 33.36], [2.35, 10.15, 32.76], [0.17, 2.76, 31.08], [2.54, 9.45, 29.88], [0.48, 1.71, 30.57], [0.8, 0.66, 29.99]], "relaxed_positions_A": [[2.61, 2.63, 7.05], [1.23, 3.94, 7.52], [1.6, 0.02, 7.79], [2.8, 1.44, 8.61], [0.57, 2.78, 9.19], [3.2, 0.18, 10.2], [3.62, 3.99, 10.69], [2.36, 2.62, 11.31], [3.6, 1.22, 11.9], [3.21, 5.06, 12.36], [0.49, 2.44, 13.46], [2.72, 3.86, 13.92], [3.28, 0.0, 14.52], [0.91, 1.38, 15.12], [2.3, 2.8, 15.58], [1.4, 0.18, 16.68], [1.81, 4.0, 17.14], [0.56, 2.62, 17.74], [1.81, 1.24, 18.35], [1.4, 5.06, 18.81], [2.3, 2.44, 19.91], [0.91, 3.86, 20.37], [1.47, 0.0, 20.97], [2.72, 1.38, 21.57], [0.49, 2.8, 22.03], [3.21, 0.18, 23.13], [3.63, 4.01, 23.61], [2.37, 2.63, 24.18], [3.61, 1.24, 24.76], [3.22, 5.06, 25.32], [0.48, 2.42, 26.29], [2.73, 3.83, 26.87], [3.16, 10.46, 27.54], [0.83, 1.41, 28.01], [2.25, 2.74, 28.48], [0.8, 7.87, 7.05], [3.04, 9.18, 7.52], [3.41, 5.26, 7.79], [0.99, 6.67, 8.61], [2.38, 8.02, 9.19], [1.39, 5.41, 10.2], [1.81, 9.23, 10.69], [0.55, 7.86, 11.31], [1.79, 6.46, 11.9], [1.4, 10.3, 12.36], [2.3, 7.68, 13.46], [0.91, 9.09, 13.92], [1.47, 5.24, 14.52], [2.72, 6.62, 15.12], [0.49, 8.04, 15.58], [3.21, 5.42, 16.68], [0.0, 9.24, 17.14], [2.37, 7.86, 17.74], [0.0, 6.47, 18.35], [3.21, 10.3, 18.81], [0.49, 7.68, 19.91], [2.72, 9.09, 20.37], [3.28, 5.24, 20.97], [0.91, 6.62, 21.57], [2.3, 8.04, 22.03], [1.4, 5.42, 23.13], [1.81, 9.24, 23.59], [0.58, 7.85, 24.22], [1.83, 6.47, 24.82], [1.36, 10.3, 25.24], [2.29, 7.66, 26.39], [0.88, 9.14, 26.82], [1.68, 5.22, 27.81], [2.98, 6.71, 28.07], [0.55, 8.26, 28.54], [0.42, 6.54, 48.87], [2.23, 7.97, 48.32], [0.42, 5.42, 48.39], [0.42, 9.52, 47.9], [2.23, 7.65, 45.94], [0.42, 9.19, 45.42], [2.23, 6.57, 45.37], [2.23, 5.48, 44.8], [0.42, 8.68, 43.03], [2.23, 5.02, 42.4], [0.42, 7.64, 42.4], [0.42, 6.59, 41.77], [2.23, 4.66, 39.99], [0.42, 6.24, 39.36], [2.23, 8.86, 39.36], [2.23, 7.81, 38.73], [0.42, 5.88, 36.96], [2.23, 7.45, 36.32], [0.42, 4.83, 36.32], [0.42, 9.03, 35.69], [2.33, 7.0, 33.9], [0.54, 8.63, 33.35], [2.2, 5.94, 33.29], [2.08, 4.88, 32.68], [0.8, 7.91, 31.11], [1.89, 4.28, 30.14], [0.39, 6.91, 30.58], [3.59, 5.92, 29.96], [0.42, 1.3, 48.87], [2.23, 2.73, 48.32], [0.42, 0.18, 48.39], [0.42, 4.29, 47.9], [2.23, 2.41, 45.94], [0.42, 3.95, 45.42], [2.23, 1.33, 45.37], [2.23, 0.24, 44.8], [0.42, 3.45, 43.03], [2.23, 10.26, 42.4], [0.42, 2.4, 42.4], [0.42, 1.35, 41.77], [2.23, 9.9, 39.99], [0.42, 1.0, 39.36], [2.23, 3.62, 39.36], [2.23, 2.57, 38.73], [0.42, 0.64, 36.96], [2.23, 2.22, 36.32], [0.42, 10.07, 36.32], [0.42, 3.79, 35.69], [2.14, 1.76, 33.9], [0.3, 3.36, 33.35], [2.27, 0.7, 33.27], [2.4, 10.13, 32.65], [0.18, 2.73, 31.05], [2.59, 9.45, 29.97], [0.5, 1.68, 30.55], [0.84, 0.63, 29.98]], "largest_force_eV_per_A": 0.024}, "run_times": ["structure search with the learned potential PET-MAD and D3 (126 atoms): 373 s on 16 vCPUs (AMD EPYC).", "r²SCAN+rVV10 potentials and edges of a bulk crystal in our DFT code, 2 runs (4 to 10 atoms): 5 to 10 s each on 16 vCPUs (AMD EPYC, Intel Xeon).", "HSE06 band edges of a bulk crystal in our DFT code, 2 runs (4 to 10 atoms): 8 to 29 s each on 16 vCPUs (Intel Xeon).", "r²SCAN+rVV10 relaxation of a slab in our DFT code, 3 runs (56 to 126 atoms): 58 to 328 s each on 16 vCPUs (AMD EPYC, Intel Xeon).", "r²SCAN+rVV10 single point of a slab in our DFT code, 3 runs (56 to 126 atoms): 21 to 158 s each on 16 vCPUs (AMD EPYC, Intel Xeon)."]}